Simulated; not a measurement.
{"formula": "VS4At", "space_group": "P-1", "property": "plasma frequency and Fermi velocity", "method": {"name": "r²SCAN+rVV10", "program": "The DFT code and BoltzTraP2 26.3.1", "known_error": "In our tests on 28 metals, its plasma frequencies missed the measured ones by 13% in the median and were mostly too high, most of all in the magnets Fe and FeSn, at 1.7 and 2.6 times the measured."}, "notes": ["BoltzTraP2 interpolated the bands from 16381 irreducible k-points. The sums over the Fermi surface are at 300 K, without spin–orbit coupling. The plasma frequency is Drude's, unscreened. All electrons are taken to have one mean free path λ, which isn't calculated. Correlations that make electrons heavier are left out.", "These are the figures of the magnetic order that is given, and can change much with that order.", "The remaining notes are on the crystal's structure and ground state.", "Nearly all the compounds of At from which the hull is built are copies of like elements' compounds, so a missing competing phase is likelier than usual.", "Spin–orbit coupling, left out unless a result names it, is strong in At. In our r²SCAN tests it raised four astatides' formation energies by 0.2 eV per At atom, lowered KAtF₄'s by as much, and narrowed the astatides' gaps by up to 0.9 eV.", "Without a U, r²SCAN+rVV10 can turn an insulating sulfide or selenide with moments into a metal, as r²SCAN did GaV₄S₈ in our tests, though most such metals had no gap in HSE06 either.", "r²SCAN+rVV10 can give a metal moments that are too large, or that the real one lacks, and can choose the wrong order."], "caution": "Some of these results are doubtful; see the notes after them.", "values": {"plasma_frequency_eV": 0.83, "rms_fermi_velocity_1e5_m_per_s": 1.79, "resistivity_times_mean_free_path_1e-16_ohm_m2": 173, "lowest_plasma_frequency_eV": 0.14, "highest_plasma_frequency_eV": 1.37, "resistivity_times_mean_free_path_along_best_axis_1e-16_ohm_m2": 72.1, "resistivity_times_mean_free_path_along_worst_axis_1e-16_ohm_m2": null}, "structure": {"cell": {"a": 6.1, "b": 6.782, "c": 8.003, "alpha": 97.91, "beta": 102.39, "gamma": 100.49}, "sites": [["V", "2i", 0.2505, 0.0005, 0.4994], ["S", "2i", 0.0153, 0.8358, 0.6682], ["S", "2i", 0.0828, 0.2831, 0.591], ["S", "2i", 0.423, 0.9625, 0.2529], ["S", "2i", 0.475, 0.7589, 0.5877], ["At", "2i", 0.2515, 0.4624, 0.0314]], "relaxed_in": "r²SCAN+rVV10", "starting_structure": "a guess, made by putting other elements into another crystal's structure, with its cell estimated from like compounds, by learned potentials and a fit to DFT's volumes"}, "ground_state": {"method": "r²SCAN+rVV10", "program": "dft", "energy_above_hull_meV_per_atom": 24, "magnetic_order": "antiferromagnetic"}, "notes_on_the_results": {"notes": ["The plasma frequency is 1.37 eV along a, 0.40 at 8° from [01−1] and 0.14 at 18° from [011], with a root mean square of 0.83. On their own k-mesh, these sums have 0.21 states per eV and atom at the Fermi level.", "The resistivity times λ is 72.1 × 10⁻¹⁶ Ω m² at 2° from a, 343 at 10° from [01−1] and 1900 at 18° from [111], with a harmonic mean of 173. A product of over 999 isn't given as a value, since it is only rough, and the k-mesh's noise can make it far too low.", "A plasma frequency under 0.2 eV may be mostly the k-mesh's noise.", "Its free electrons move almost only along one direction. Such a metal often opens a gap by a Peierls distortion, which needs a larger cell or less symmetry than the relaxation allows.", "In this method it has few carriers, whose number rests on a slight overlap of the bands, so these figures are only rough.", "The remaining notes are on the crystal's structure and ground state.", "Spin–orbit coupling takes the ground state's density of states at the Fermi level from 0.23 to 0.18 per eV per atom."]}, "run_times": {"this_property": ["r²SCAN+rVV10 single point with band energies, 39 runs (12 atoms, 320 k-points, spin-polarised): from 2.0 min (bands at 141 k-points) to 14 min (bands at 855 k-points) on 16 vCPUs, summing to 5.8 h.", "BoltzTraP2, band interpolation and Boltzmann transport, 4 runs (12 atoms): from 3 s (4 bands, 141 irreducible k-points) to 37 s (6 bands, 2,794 irreducible k-points) on 4 vCPUs (AMD EPYC), summing to 50 s.", "BoltzTraP2, band interpolation and Boltzmann transport, 2 runs (12 atoms, 6 bands): 2.2 min (7,696 irreducible k-points) and 14 min (16,381 irreducible k-points) on 32 vCPUs.", "Together these used 101 vCPU-hours."]}}